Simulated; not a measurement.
{"formula": "Sc2Mn5B4", "space_group": "Fmmm", "property": "plasma frequency and Fermi velocity", "method": {"name": "r²SCAN", "program": "The DFT code and BoltzTraP2 26.3.1", "known_error": "In our tests on 28 metals, its plasma frequencies missed the measured ones by 13% in the median and were mostly too high, most of all in the magnets Fe and FeSn, at 1.7 and 2.6 times the measured."}, "notes": ["BoltzTraP2 interpolated the bands from 280 irreducible k-points. The sums over the Fermi surface are at 300 K, without spin–orbit coupling. The plasma frequency is Drude's, unscreened. All electrons are taken to have one mean free path λ, which isn't calculated. Correlations that make electrons heavier are left out.", "These are the figures of the magnetic order that is given, and can change much with that order.", "The remaining notes are on the crystal's structure and ground state.", "r²SCAN can give a metal moments that are too large, or that the real one lacks, and can choose the wrong order."], "values": {"plasma_frequency_eV": 2.61, "rms_fermi_velocity_1e5_m_per_s": 2.81, "resistivity_times_mean_free_path_1e-16_ohm_m2": 22.4, "lowest_plasma_frequency_eV": 2.42, "highest_plasma_frequency_eV": 2.73, "resistivity_times_mean_free_path_along_best_axis_1e-16_ohm_m2": 17.7, "resistivity_times_mean_free_path_along_worst_axis_1e-16_ohm_m2": 30.3, "spin_polarisation_of_current_percent": 11}, "structure": {"cell": {"a": 4.978, "b": 9.326, "c": 10.864}, "sites": [["Sc", "8i", 0, 0, 0.3546], ["Mn", "4a", 0, 0, 0], ["Mn", "8e", 0.25, 0.25, 0], ["Mn", "8f", 0.25, 0.25, 0.25], ["B", "16m", 0, 0.1404, 0.1396]], "relaxed_in": "r²SCAN", "starting_structure": "a guess, made by putting other elements into a known structure and scaling its cell"}, "ground_state": {"method": "r²SCAN", "program": "dft", "energy_above_hull_meV_per_atom": 169, "magnetic_order": "ferromagnetic"}, "notes_on_the_results": {"notes": ["The plasma frequency is 2.73 eV along b, 2.67 along a and 2.42 along c, with a root mean square of 2.61.", "The resistivity times λ is 17.7 × 10⁻¹⁶ Ω m² along b, 22.4 along a and 30.3 along c, with a harmonic mean of 22.4.", "The mean plasma frequency is 1.94 eV for the majority spin and 1.74 eV for the minority spin, which add in squares. In these sums the two spins have 0.10 and 0.28 states per eV and atom, with root-mean-square velocities of 4.07 and 2.19 × 10⁵ m/s. With one relaxation time, the current's spin polarisation is 11%, in favour of the majority spin."]}, "run_times": {"this_property": ["r²SCAN single point with band energies, 3 runs (11 atoms, 720 k-points, spin-polarised): from 19 s (bands at 120 k-points) to 35 s (bands at 320 k-points) on 16 vCPUs (AMD EPYC), summing to 78 s.", "BoltzTraP2, band interpolation and Boltzmann transport, 2 runs (11 atoms): 8 s (11 bands, 120 irreducible k-points) and 8 s (12 bands, 280 irreducible k-points) on 4 vCPUs (AMD EPYC).", "Together these used 22 vCPU-minutes."]}}